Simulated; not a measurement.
{"material": "Fm-3m Al(111) on P-3m1 HfS₂(0001)", "family": "metals on semiconductors and insulators", "design": {"substrate": "HfS2", "film": "Al", "fit": 1}, "method": "One abrupt interface between two stoichiometric slabs in vacuum, at 0 K, with the film strained to the substrate. Indices are on the axes of each space group's standard setting. Each crystal was relaxed beforehand in r²SCAN+rVV10 in VASP. The learned potential PET-MAD ranked its faces and endings, and with D3 chose the arrangement, and but for magnetic metals and some other magnets set the film's thinning and inner displacements and each slab's far face, which DFT holds as they are. r²SCAN+rVV10 in our DFT code (PAW, 480 eV, dipole correction) relaxed up to 6 Å on each side of the interface, and the same atoms of each slab alone, for up to three pairs of endings. The values are those of the pair with the highest work of separation less the cost of its two cuts, which is the potential's less what the bare slabs gain in DFT. Band edges are those of the unstrained bulk crystals in HSE06, plus any spin–orbit shift from r²SCAN in VASP, lined up by the atoms' potentials in each slab's middle, and followed to the interface along any field there.", "check_against_measurements": {"summary": "The barriers were compared with published measurements on 249 pairs, whatever face was measured and with a pair's two barriers related by its measured gap, and were 0.45 eV off for electrons and 0.53 for holes (root mean square), with the largest misses on wide gaps. Their differences between two substrates under one metal beat predicting none, though for electrons only narrowly without the gaps of over 5 eV, but those between two metals on one substrate didn't: they were 0.44 eV off against 0.38, though 70% of those measured at 0.2 eV or more had the right sign. The works were compared with those of 62 pairs, mostly from liquid drops on ceramics or glass and then raised by 28% (the median by which the solid metals' calculated surface energies exceed their liquids' measured surface tensions), and were 0.76 J/m² too high on average, most of all on nitrides, SiC and diamond, and their differences were worse than predicting none (1.04 against 0.54 J/m²). The dipole is unchecked. Where two metals' barriers were calculated to differ by 0.65 eV or more, the measured difference was typically a third of that, so a ranking of metals is the calculation's, and may not hold in real contacts. The 25 electron barriers that were calculated at 0.6 eV or less, with 1.5 eV or more for holes, were 0.5 eV too low on average. About a fifth of the library was added after this comparison: most of its magnets, ordered alloys and semimetals, every crystal of over 24 atoms, and those with Pr, Nd or a noble gas. Eleven electron barriers with those metals, seven of them Cr's, were then 0.77 eV off, or 0.43 without Cr on BN, which was 2.2 eV too low. Three more were stopped unfinished.", "properties": {"electron barrier": {"bar": "missed, with an error in a change of substrate of 0.63 eV, against a bar of 0.40 and 1.31 for predicting no change", "least_change_taken_as_resolved": "0.65 eV"}, "hole barrier": {"bar": "missed, with an error in a change of substrate of 0.80 eV, against a bar of 0.40 and 1.71 for predicting no change", "least_change_taken_as_resolved": "0.8 eV"}}, "failed": {"a barrier's change between two metals on one substrate": "an error of 0.44 eV, against a bar of 0.40 and 0.38 for predicting no change", "work of separation": "an error in a change of 1.04 J/m², against a bar of 0.45 and 0.54 for predicting no change"}}, "known_limit": "Against measurements of liquid metals on crystals with a gap, this method's works of separation did worse than predicting no change. They are those of ideal, clean faces, and can be many times the measured ones, above all on diamond, SiC and nitrides.", "warnings": ["Nothing tests how far the two crystals would react in time, or whether this interface could be grown. Other faces, endings or oxygen contents can give very different values."], "caution": "Some of these results are doubtful; see the notes after them.", "substrate": {"formula": "HfS2", "space_group": "P-3m1", "lattice_lengths_A": [3.63, 3.63, 5.885], "face": "(0001)", "cells_in_the_ending": 1, "outer_planes_before_relaxing": "S, Hf at 1.4 Å, S at 2.9 Å", "on_the_relaxed_bare_face": "each element's outermost atom lies at a depth of 0.0 Å for S and 1.4 Å for Hf", "hse06_gap_eV": 1.85, "r2scan_rvv10_gap_without_spin_orbit_coupling_eV": 1.33, "spin_orbit_coupling_included": true, "bare_ionisation_energy_eV": 6.81, "bare_electron_affinity_eV": 4.96}, "film": {"formula": "Al", "space_group": "Fm-3m", "lattice_lengths_A": [3.978, 3.978, 3.978], "face": "(111)", "cells_in_the_ending": 1, "outer_planes_before_relaxing": "Al, Al at 2.3 Å", "note": "The lattice lengths are the unstrained crystal's, and the bare levels the strained film's.", "bare_work_function_eV": 4.06}, "fit": "12 cells of Al(111) on 7 of HfS₂(0001), with [11-2] along [5-4-10], in 79.9 Å² and 156 atoms; the film is strained by −1.4% and −1.4% in the plane and +1.3% along its normal", "values": {"electron_barrier_eV": 0.24, "hole_barrier_eV": 1.6, "work_of_separation_J_per_m2": 0.51, "shortest_distance_across_A": 2.55, "interface_dipole_eV": -1.14}, "standard_errors": {"electron_barrier_eV": 0.2, "hole_barrier_eV": 0.2, "interface_dipole_eV": 0.2}, "definitions": {"electron_barrier_eV": "The substrate's conduction edge less the Fermi level.", "hole_barrier_eV": "The Fermi level less the substrate's valence edge.", "work_of_separation_J_per_m2": "The energy to part the interface into two relaxed slabs, with the film still strained.", "shortest_distance_across_A": "The shortest distance between an atom of the substrate and one of the film.", "interface_dipole_eV": "How far joining raises the film's levels against the substrate's, from where a common vacuum level puts them.", "standard_errors": "Rough allowances for tied endings, a field in a slab, charge in r²SCAN's bands or a semimetal's gap on the k-mesh. They aren't statistical, and leave out the method's own error."}, "search": ["the learned potential PET-MAD, with D3's dispersion, relaxed 32 placings, and has a work of separation of 0.67 J/m² for this one", "HfS₂ ends, before relaxing and in one cell of its face, in S, Hf at 1.4 Å, S at 2.9 Å"], "other_endings": [], "bonding": "shortest distance across 2.55 Å (Al–S, the film's atom first); contacts within 1.17 times their covalent radii and 0.7 Å of both atoms' shortest: Al–S 1.3 per nm² at 2.55 Å", "structure": {"cell_A": [[-1.815, 9.431, 0.0], [-7.26, -6.287, 0.0], [0.0, 0.0, 48.0]], "symbols": "S Hf S S Hf S S Hf S S Hf S S Hf S S Hf S S Hf S S Hf S S Hf S S Hf S S Hf S S Hf S S Hf S S Hf S S Hf S S Hf S S Hf S S Hf S S Hf S S Hf S S Hf S S Hf S S Hf S S Hf S S Hf S S Hf S S Hf S S Hf S Al Al Al Al Al Al Al Al Al Al Al Al Al Al Al Al Al Al Al Al Al Al Al Al Al Al Al Al Al Al Al Al Al Al Al Al Al Al Al Al Al Al Al Al Al Al Al Al Al Al Al Al Al Al Al Al Al Al Al Al Al Al Al Al Al Al Al Al Al Al Al Al", "substrate_atoms": 84, "positions_from_the_learned_potential_A": [[-3.63, -2.1, 6.57], [-5.45, -3.16, 8.0], [-5.45, -1.06, 9.44], [-3.63, -2.1, 12.45], [-5.44, -3.14, 13.88], [-5.44, -1.05, 15.32], [-3.63, -2.1, 18.33], [-5.44, -3.14, 19.77], [-5.44, -1.05, 21.2], [-3.6, -2.08, 24.14], [-5.44, -3.12, 25.49], [-5.48, -1.08, 27.05], [-5.45, 1.04, 6.57], [-7.27, -0.01, 8.0], [-7.26, 2.09, 9.44], [-5.44, 1.05, 12.45], [-7.26, 0.0, 13.88], [-7.26, 2.1, 15.32], [-5.44, 1.05, 18.33], [-7.26, 0.0, 19.77], [-7.26, 2.1, 21.2], [-5.45, 1.05, 24.18], [-7.27, -0.0, 25.57], [-7.27, 2.15, 27.05], [-1.82, 1.04, 6.57], [-3.64, -0.01, 8.0], [-3.63, 2.09, 9.44], [-1.81, 1.05, 12.45], [-3.63, 0.0, 13.88], [-3.63, 2.1, 15.32], [-1.81, 1.05, 18.33], [-3.63, 0.0, 19.77], [-3.63, 2.1, 21.2], [-1.84, 1.03, 24.11], [-3.63, 0.0, 25.57], [-3.59, 2.09, 27.05], [-3.63, 4.18, 6.57], [-5.45, 3.13, 8.0], [-5.45, 5.23, 9.44], [-3.63, 4.19, 12.45], [-5.44, 3.14, 13.88], [-5.44, 5.24, 15.32], [-3.63, 4.19, 18.33], [-5.44, 3.14, 19.77], [-5.44, 5.24, 21.2], [-3.66, 4.22, 24.14], [-5.45, 3.16, 25.57], [-5.5, 5.28, 27.06], [-7.26, 4.18, 6.57], [-1.82, 9.42, 8.0], [-7.26, -4.2, 9.44], [-7.26, 4.19, 12.45], [0.0, 0.0, 13.88], [-7.26, -4.19, 15.32], [-7.26, 4.19, 18.33], [0.0, 0.0, 19.77], [-7.26, -4.19, 21.2], [-7.24, 4.19, 24.11], [-9.07, 3.13, 25.49], [-7.26, -4.19, 26.98], [-7.26, -2.1, 6.57], [-1.82, 3.13, 8.0], [-1.82, 5.23, 9.44], [-7.26, -2.1, 12.45], [-1.81, 3.14, 13.88], [-1.81, 5.24, 15.32], [-7.26, -2.1, 18.33], [-1.81, 3.14, 19.77], [-1.81, 5.24, 21.2], [-7.27, -2.06, 24.11], [-1.83, 3.14, 25.48], [-1.82, 5.18, 27.06], [-1.82, 7.33, 6.57], [-3.64, 6.27, 8.0], [-1.82, -1.06, 9.44], [-1.81, 7.33, 12.45], [-3.63, 6.29, 13.88], [-1.81, -1.05, 15.32], [-1.81, 7.33, 18.33], [-3.63, 6.29, 19.77], [-1.81, -1.05, 21.2], [-1.83, 7.3, 24.15], [-3.64, 6.29, 25.6], [-1.76, -1.01, 27.06], [-3.34, 4.73, 41.43], [-2.13, 5.78, 39.09], [-3.64, 6.31, 36.77], [-3.34, 4.74, 34.45], [-2.12, 5.77, 32.16], [-3.64, 6.31, 29.95], [-6.97, 1.58, 41.43], [-5.76, 2.64, 39.09], [-7.27, 3.17, 36.77], [-6.97, 1.59, 34.45], [-5.78, 2.66, 32.18], [-7.29, 3.11, 29.64], [-4.25, 2.11, 41.43], [-3.04, 3.16, 39.09], [-4.55, 3.69, 36.77], [-4.25, 2.12, 34.45], [-3.01, 3.16, 32.11], [-4.55, 3.69, 29.92], [-1.53, 2.63, 41.43], [-7.57, -2.6, 39.09], [-1.83, 4.21, 36.77], [-1.53, 2.64, 34.45], [-7.58, -2.61, 32.04], [-1.82, 4.27, 29.58], [-7.88, -1.04, 41.43], [-6.67, 0.02, 39.09], [-8.18, 0.55, 36.77], [-7.88, -1.02, 34.45], [-6.67, 0.0, 32.19], [-8.18, 0.54, 29.93], [-5.16, -0.51, 41.43], [-3.94, 0.54, 39.09], [-5.46, 1.07, 36.77], [-5.16, -0.5, 34.45], [-3.93, 0.55, 32.19], [-5.46, 1.07, 29.99], [-2.43, 0.01, 41.43], [-1.22, 1.07, 39.09], [-2.74, 1.59, 36.77], [-2.43, 0.02, 34.45], [-1.22, 1.08, 32.04], [-2.77, 1.64, 29.64], [-6.06, -3.13, 41.43], [-4.85, -2.08, 39.09], [-6.37, -1.55, 36.77], [-6.06, -3.12, 34.45], [-4.88, -2.1, 32.11], [-6.31, -1.54, 29.65], [-3.34, -2.61, 41.43], [-2.13, -1.55, 39.09], [-3.64, -1.02, 36.77], [-3.34, -2.6, 34.45], [-2.12, -1.53, 32.16], [-3.64, -1.02, 29.92], [-2.43, 7.35, 41.43], [-8.48, 2.11, 39.09], [-0.92, -0.5, 36.77], [-2.43, 7.36, 34.45], [-8.49, 2.15, 32.11], [-0.97, -0.52, 29.6], [-6.97, -5.75, 41.43], [-5.76, -4.7, 39.09], [-7.27, -4.17, 36.77], [-6.97, -5.74, 34.45], [-5.77, -4.69, 32.04], [-7.27, -4.17, 29.5], [-6.06, 4.2, 41.43], [-4.85, 5.26, 39.09], [-4.55, -3.64, 36.77], [-6.06, 4.21, 34.45], [-4.88, 5.26, 32.16], [-4.5, -3.68, 29.62]], "relaxed_positions_A": [[-3.63, -2.1, 6.57], [-5.45, -3.16, 8.0], [-5.45, -1.06, 9.44], [-3.63, -2.1, 12.45], [-5.44, -3.14, 13.88], [-5.44, -1.05, 15.32], [-3.63, -2.1, 18.33], [-5.44, -3.14, 19.77], [-5.44, -1.05, 21.2], [-3.61, -2.09, 24.12], [-5.43, -3.14, 25.5], [-5.46, -1.07, 27.02], [-5.45, 1.04, 6.57], [-7.27, -0.01, 8.0], [-7.26, 2.09, 9.44], [-5.44, 1.05, 12.45], [-7.26, 0.0, 13.88], [-7.26, 2.1, 15.32], [-5.44, 1.05, 18.33], [-7.26, 0.0, 19.77], [-7.26, 2.1, 21.2], [-5.44, 1.04, 24.14], [-7.26, -0.01, 25.55], [-7.26, 2.11, 27.02], [-1.82, 1.04, 6.57], [-3.64, -0.01, 8.0], [-3.63, 2.09, 9.44], [-1.81, 1.05, 12.45], [-3.63, 0.0, 13.88], [-3.63, 2.1, 15.32], [-1.81, 1.05, 18.33], [-3.63, 0.0, 19.77], [-3.63, 2.1, 21.2], [-1.82, 1.03, 24.11], [-3.63, -0.01, 25.55], [-3.59, 2.08, 27.03], [-3.63, 4.18, 6.57], [-5.45, 3.13, 8.0], [-5.45, 5.23, 9.44], [-3.63, 4.19, 12.45], [-5.44, 3.14, 13.88], [-5.44, 5.24, 15.32], [-3.63, 4.19, 18.33], [-5.44, 3.14, 19.77], [-5.44, 5.24, 21.2], [-3.64, 4.2, 24.12], [-5.44, 3.14, 25.55], [-5.46, 5.25, 27.02], [-7.26, 4.18, 6.57], [-1.82, 9.42, 8.0], [-7.26, -4.2, 9.44], [-7.26, 4.19, 12.45], [0.0, 0.0, 13.88], [-7.26, -4.19, 15.32], [-7.26, 4.19, 18.33], [0.0, 0.0, 19.77], [-7.26, -4.19, 21.2], [-7.24, 4.19, 24.11], [-9.07, 3.12, 25.5], [-7.25, -4.2, 27.0], [-7.26, -2.1, 6.57], [-1.82, 3.13, 8.0], [-1.82, 5.23, 9.44], [-7.26, -2.1, 12.45], [-1.81, 3.14, 13.88], [-1.81, 5.24, 15.32], [-7.26, -2.1, 18.33], [-1.81, 3.14, 19.77], [-1.81, 5.24, 21.2], [-7.26, -2.09, 24.11], [-1.83, 3.14, 25.5], [-1.81, 5.2, 27.03], [-1.82, 7.33, 6.57], [-3.64, 6.27, 8.0], [-1.82, -1.06, 9.44], [-1.81, 7.33, 12.45], [-3.63, 6.29, 13.88], [-1.81, -1.05, 15.32], [-1.81, 7.33, 18.33], [-3.63, 6.29, 19.77], [-1.81, -1.05, 21.2], [-1.82, 7.31, 24.12], [-3.63, 6.28, 25.56], [-1.78, -1.04, 27.02], [-3.33, 4.72, 41.56], [-2.12, 5.78, 39.22], [-3.63, 6.31, 36.9], [-3.33, 4.74, 34.57], [-2.12, 5.77, 32.25], [-3.66, 6.32, 29.97], [-6.96, 1.58, 41.56], [-5.75, 2.64, 39.22], [-7.26, 3.16, 36.9], [-6.96, 1.59, 34.57], [-5.77, 2.64, 32.27], [-7.29, 3.15, 29.81], [-4.24, 2.11, 41.56], [-3.02, 3.16, 39.22], [-4.54, 3.69, 36.9], [-4.24, 2.12, 34.57], [-3.02, 3.16, 32.22], [-4.57, 3.69, 29.96], [-1.51, 2.63, 41.56], [-7.56, -2.6, 39.22], [-1.82, 4.21, 36.9], [-1.52, 2.64, 34.57], [-7.57, -2.61, 32.16], [-1.83, 4.25, 29.78], [-7.87, -1.04, 41.56], [-6.65, 0.02, 39.22], [-8.17, 0.54, 36.9], [-7.87, -1.03, 34.57], [-6.66, 0.01, 32.26], [-8.19, 0.55, 29.96], [-5.14, -0.51, 41.56], [-3.93, 0.54, 39.22], [-5.45, 1.07, 36.9], [-5.14, -0.5, 34.57], [-3.93, 0.55, 32.26], [-5.47, 1.07, 29.98], [-2.42, 0.01, 41.56], [-1.21, 1.06, 39.22], [-2.72, 1.59, 36.9], [-2.42, 0.02, 34.57], [-1.21, 1.08, 32.16], [-2.77, 1.62, 29.78], [-6.05, -3.13, 41.56], [-4.84, -2.08, 39.22], [-6.35, -1.55, 36.9], [-6.05, -3.12, 34.57], [-4.86, -2.09, 32.22], [-6.35, -1.54, 29.81], [-3.33, -2.61, 41.56], [-2.12, -1.56, 39.22], [-3.63, -1.03, 36.9], [-3.33, -2.6, 34.57], [-2.12, -1.54, 32.25], [-3.66, -1.01, 29.95], [-2.42, 7.34, 41.56], [-8.47, 2.11, 39.22], [-0.91, -0.5, 36.9], [-2.42, 7.36, 34.57], [-8.48, 2.13, 32.22], [-0.96, -0.5, 29.78], [-6.96, -5.75, 41.56], [-5.75, -4.7, 39.22], [-7.26, -4.17, 36.9], [-6.96, -5.74, 34.57], [-5.77, -4.69, 32.16], [-7.29, -4.16, 29.55], [-6.05, 4.2, 41.56], [-4.84, 5.26, 39.22], [-4.54, -3.65, 36.9], [-6.05, 4.21, 34.57], [-4.86, 5.26, 32.26], [-4.55, -3.65, 29.81]], "largest_force_eV_per_A": 0.035}, "notes_on_the_results": {"warnings": ["The Fermi level has reached r²SCAN's own conduction band, whose carriers hold it back, so the barriers are less sure. The edges are read just behind the relaxed atoms."]}, "run_times": ["structure search with the learned potential PET-MAD and D3 (156 atoms): 178 s on 16 vCPUs (AMD EPYC).", "r²SCAN+rVV10 potentials and edges of a bulk crystal in our DFT code (3 atoms): 5 s on 16 vCPUs (AMD EPYC).", "HSE06 band edges of a bulk crystal in our DFT code (3 atoms): 8 s on 16 vCPUs (AMD EPYC).", "r²SCAN+rVV10 relaxation of a slab in our DFT code, 3 runs (72 to 156 atoms): 24 to 273 s each on 16 vCPUs (AMD EPYC).", "r²SCAN+rVV10 single point of a slab in our DFT code, 3 runs (72 to 156 atoms): 24 to 285 s each on 16 vCPUs (AMD EPYC, Intel Xeon)."]}